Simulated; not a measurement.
{"series": "Selective deposition: each precursor on a layer of AcOH [acetic acid] on wurtzite CoO(0001) with 5.7 bridging OH per nm² (a model of cobalt's native oxide)", "what_changes": "the precursor", "about": "These values are gathered from the members' own records, and the series may have further members that aren't given here. A pair of members is compared in the methods that have both. The methods disagree on it if two put it in opposite orders, each by more than any stated margin, and it's otherwise too close to tell if one is within that margin. Signs are counted likewise. A percentage is null where the mean size is within the margin. Agreement between methods doesn't show that they're right.", "quantities": [{"quantity": "the whole precursor's adsorption energy on the full layer, in eV", "methods_and_checks": ["Plane-wave PAW DFT on slabs in the DFT code. Learned potentials proposed the structures, r²SCAN+rVV10 converged them, and any other method is a single point on those. Energies have no zero-point terms. Each member has the fastest of its searched reactions, by transition-state theory at 250 °C and 10 Pa, so the sort can change along the series. A product can fall back until its by-product leaves, or until a further step uses it up, which is assumed to take a second. An H atom that splits off an arriving molecule on a metal is assumed not to return. The layer is one packing in a small periodic cell, on an ideal slab, and a missing molecule repeats in every cell. A real layer has a range of gaps, and boundaries and dirt, and can spread aside to make room. A co-reactant can also change it, as by hydrolysing a silane's remaining ligands. So these numbers don't say whether a real film grows. No barrier in a layer has been checked against a measurement. Forty cases on layers were searched again, from another seed and with twice the effort. In r²SCAN+rVV10, 76 bound states moved by 0.06 eV on average (5% of the binding), and three were lower by 0.2 to 0.9 eV. 126 reactions' tops moved by 0.15 eV (13% of their mean distance from the gas's level): 12 were lower by 0.2 to 1.3 eV, and 14 higher by 0.2 to 1.0. So the fastest rate at 250 °C moved over a hundredfold on 17 of 75 faces. Both searches share their potentials and their rules for sites, and can miss the same path. These are calculated steps on ideal slabs, and no forecast of whether or where a film grows, even where the methods agree. A rule that we built on such steps called 22 of 50 published cases of selective deposition rightly (44%), where always saying “no selectivity” gets 25. On the cobalt oxide, rev-vdW-DF2 and optB88-vdW nearly close the slab's gap (to 0.1 and 0.2 eV, against 0.9 in r²SCAN+rVV10 and 2.6 in HSE06-D3(BJ)), so their values there deserve less trust. For two layers' loss by heat they put the products 0.4 to 1.1 eV (18 to 36%) below r²SCAN+rVV10's, where HSE06-D3(BJ) put them 0.3 eV above."], "members": [{"member": "Hf(NMe₂)₄ [tetrakis(dimethylamido)hafnium]", "r²SCAN+rVV10": -0.58, "rev-vdW-DF2": -0.4, "optB88-vdW": -0.74}, {"member": "MoCl₅ [molybdenum pentachloride]", "note": "It's held by a transfer of charge, with no bond, and so this depends on its coverage.", "r²SCAN+rVV10": -0.95, "rev-vdW-DF2": -0.93, "optB88-vdW": -1.11, "HSE06-D3(BJ)": -0.47}, {"member": "MoO₂Cl₂ [dichlorodioxomolybdenum]", "r²SCAN+rVV10": -0.35, "rev-vdW-DF2": -0.37, "optB88-vdW": -0.48, "HSE06-D3(BJ)": -0.29}, {"member": "Ru(EtCp)₂ [bis(ethylcyclopentadienyl)ruthenium]", "r²SCAN+rVV10": -0.65, "rev-vdW-DF2": -0.55, "optB88-vdW": -0.83, "HSE06-D3(BJ)": -0.64}, {"member": "Ru(tmm)(CO)₃ [tricarbonyl(trimethylenemethane)ruthenium]", "r²SCAN+rVV10": -0.42, "rev-vdW-DF2": -0.36, "optB88-vdW": -0.56, "HSE06-D3(BJ)": -0.43}]}, {"quantity": "the energy of the fastest reaction's top on the full layer, from the reactants, in eV"}, {"quantity": "the whole precursor's adsorption energy on the layer with one molecule missing, in eV", "methods_and_checks": ["Plane-wave PAW DFT on slabs in the DFT code. Learned potentials proposed the structures, r²SCAN+rVV10 converged them, and any other method is a single point on those. Energies have no zero-point terms. Each member has the fastest of its searched reactions, by transition-state theory at 250 °C and 10 Pa, so the sort can change along the series. A product can fall back until its by-product leaves, or until a further step uses it up, which is assumed to take a second. An H atom that splits off an arriving molecule on a metal is assumed not to return. The layer is one packing in a small periodic cell, on an ideal slab, and a missing molecule repeats in every cell. A real layer has a range of gaps, and boundaries and dirt, and can spread aside to make room. A co-reactant can also change it, as by hydrolysing a silane's remaining ligands. So these numbers don't say whether a real film grows. No barrier in a layer has been checked against a measurement. Forty cases on layers were searched again, from another seed and with twice the effort. In r²SCAN+rVV10, 76 bound states moved by 0.06 eV on average (5% of the binding), and three were lower by 0.2 to 0.9 eV. 126 reactions' tops moved by 0.15 eV (13% of their mean distance from the gas's level): 12 were lower by 0.2 to 1.3 eV, and 14 higher by 0.2 to 1.0. So the fastest rate at 250 °C moved over a hundredfold on 17 of 75 faces. Both searches share their potentials and their rules for sites, and can miss the same path. These are calculated steps on ideal slabs, and no forecast of whether or where a film grows, even where the methods agree. A rule that we built on such steps called 22 of 50 published cases of selective deposition rightly (44%), where always saying “no selectivity” gets 25. On the cobalt oxide, rev-vdW-DF2 and optB88-vdW nearly close the slab's gap (to 0.1 and 0.2 eV, against 0.9 in r²SCAN+rVV10 and 2.6 in HSE06-D3(BJ)), so their values there deserve less trust. For two layers' loss by heat they put the products 0.4 to 1.1 eV (18 to 36%) below r²SCAN+rVV10's, where HSE06-D3(BJ) put them 0.3 eV above."], "members": [{"member": "Hf(NMe₂)₄ [tetrakis(dimethylamido)hafnium]", "r²SCAN+rVV10": -0.83, "rev-vdW-DF2": -0.7, "optB88-vdW": -1.06}, {"member": "MoCl₅ [molybdenum pentachloride]", "note": "It binds more strongly beyond a barrier to its entry.", "r²SCAN+rVV10": -1.49, "rev-vdW-DF2": -1.23, "optB88-vdW": -1.51, "HSE06-D3(BJ)": -0.78}, {"member": "MoO₂Cl₂ [dichlorodioxomolybdenum]", "r²SCAN+rVV10": -1.85, "rev-vdW-DF2": -1.61, "optB88-vdW": -1.87, "HSE06-D3(BJ)": -1.77}, {"member": "Ru(EtCp)₂ [bis(ethylcyclopentadienyl)ruthenium]", "r²SCAN+rVV10": -0.85, "rev-vdW-DF2": -0.65, "optB88-vdW": -1.0, "HSE06-D3(BJ)": -0.8}, {"member": "Ru(tmm)(CO)₃ [tricarbonyl(trimethylenemethane)ruthenium]", "r²SCAN+rVV10": -0.72, "rev-vdW-DF2": -0.57, "optB88-vdW": -0.87, "HSE06-D3(BJ)": -0.68}]}, {"quantity": "the energy of the fastest reaction's top on the layer with one molecule missing, from the reactants, in eV"}]}